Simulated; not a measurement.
{"formula": "Li7B18Cl", "space_group": "Amm2", "property": "Bader charges", "method": {"name": "r²SCAN, with Bader's analysis of the density", "program": "our DFT code", "known_error": "In our tests on over 100 crystals, our DFT code's and VASP's mean charges of an element differed by 0.01 e in the median, and by about 0.3 e at most, in perchlorates, where our DFT code's match a calculation with all the electrons."}, "notes": ["Sites are numbered by element in the order of the structure's list, and are given only where an element's atoms differ by 0.05 e or more.", "A Bader charge is not an oxidation state: in a salt it's usually smaller, and in an alloy it also counts how the atoms share the space.", "Our own script averages the atoms' charges, and gives any maximum of the density on a bond between two like atoms of a non-metal or metalloid to those atoms.", "The remaining notes are on the crystal's structure and ground state.", "The gap in r²SCAN is typically 20 to 30% too narrow, by our tests."], "structure": {"cell": {"a": 4.165, "b": 8.235, "c": 14.318}, "sites": [["Li", "2a", 0, 0, 0], ["Li", "2a", 0, 0, 0.4084], ["Li", "2b", 0.5, 0, 0.6351], ["Li", "4d", 0, 0.2251, 0.815], ["Li", "4d", 0, 0.2335, 0.1239], ["B", "4c", 0.2037, 0, 0.2165], ["B", "4e", 0.5, 0.1035, 0.4899], ["B", "4e", 0.5, 0.1036, 0.9417], ["B", "4e", 0.5, 0.108, 0.1552], ["B", "4e", 0.5, 0.1076, 0.2782], ["B", "4e", 0.5, 0.2093, 0.3823], ["B", "4e", 0.5, 0.2126, 0.051], ["B", "8f", 0.2057, 0.25, 0.4662], ["Cl", "2a", 0, 0, 0.7096]], "relaxed_in": "r²SCAN", "starting_structure": "a guess, made by putting other elements into another crystal's structure, and relaxing or resizing it with learned potentials"}, "values": {"mean_charges_e": {"Li": 0.89, "B": -0.29, "Cl": -0.94}, "charges_of_unlike_sites_e": {"B1": -0.31, "B2": -0.26, "B3": -0.16, "B4": -0.27, "B5": -0.22, "B6": -0.26, "B7": -0.33, "B8": -0.42}, "mean_basin_volumes_Å3": {"Li": 3.4, "B": 10.5, "Cl": 32.7}}, "ground_state": {"method": "r²SCAN", "program": "our DFT code", "energy_above_hull_meV_per_atom": 0, "magnetic_order": "none"}, "run_times": {"this_property": ["Our DFT code, r²SCAN single point with Bader charges (26 atoms, 168 k-points): 11 s on 16 vCPUs (Intel Xeon)."]}}